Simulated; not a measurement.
{"formula": "LaAg4Ga8", "space_group": "I4/mmm", "property": "plasma frequency and Fermi velocity", "method": {"name": "r²SCAN", "program": "The DFT code and BoltzTraP2 26.3.1", "known_error": "In our tests on 28 metals, its plasma frequencies missed the measured ones by 13% in the median and were mostly too high, most of all in the magnets Fe and FeSn, at 1.7 and 2.6 times the measured."}, "notes": ["BoltzTraP2 interpolated the bands from 1503 irreducible k-points. The sums over the Fermi surface are at 300 K, without spin–orbit coupling. The plasma frequency is Drude's, unscreened. All electrons are taken to have one mean free path λ, which isn't calculated. Correlations that make electrons heavier are left out."], "structure": {"cell": {"a": 9.163, "c": 5.719}, "sites": [["La", "2a", 0, 0, 0], ["Ag", "8f", 0.25, 0.25, 0.25], ["Ga", "8i", 0.3562, 0, 0], ["Ga", "8j", 0.2879, 0.5, 0]], "relaxed_in": "r²SCAN", "starting_structure": "a guess, made by putting other elements into a structure that a learned potential had relaxed, and scaling its cell"}, "values": {"plasma_frequency_eV": 4.62, "rms_fermi_velocity_1e5_m_per_s": 7.24, "resistivity_times_mean_free_path_1e-16_ohm_m2": 18.1, "lowest_plasma_frequency_eV": 4.18, "highest_plasma_frequency_eV": 5.4, "resistivity_times_mean_free_path_along_best_axis_1e-16_ohm_m2": 13.5, "resistivity_times_mean_free_path_along_worst_axis_1e-16_ohm_m2": 21.9}, "ground_state": {"method": "r²SCAN", "program": "dft", "energy_above_hull_meV_per_atom": 89, "magnetic_order": "none"}, "notes_on_the_results": {"notes": ["The plasma frequency is 4.18 eV in the ab plane and 5.40 along c, with a root mean square of 4.62. On their own k-mesh, these sums have 0.29 states per eV and atom at the Fermi level.", "The resistivity times λ is 21.9 × 10⁻¹⁶ Ω m² in the ab plane and 13.5 along c, with a harmonic mean of 18.1."]}, "run_times": {"this_property": ["r²SCAN single point with band energies (13 atoms, 180 k-points, bands at 42 k-points): 28 s on 4 vCPUs (Intel Xeon).", "r²SCAN single point with band energies, 9 runs (13 atoms, 180 k-points): from 12 s (bands at 94 k-points) to 38 s (bands at 574 k-points) on 16 vCPUs, summing to 3.9 min.", "BoltzTraP2, band interpolation and Boltzmann transport, 5 runs (13 atoms, 7 bands): from 6 s (42 irreducible k-points) to 20 s (1,503 irreducible k-points) on 4 vCPUs (Intel Xeon), summing to 52 s.", "Together these used 68 vCPU-minutes."]}}